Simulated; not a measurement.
{"material": "Pm-3m VIr₃(100) on I4/mmm CaO₂(001)", "family": "metals on semiconductors and insulators", "design": {"substrate": "CaO2", "film": "VIr3", "fit": 1}, "method": "One abrupt interface between two stoichiometric slabs in vacuum, at 0 K, with the film strained to the substrate. Indices are on the axes of each space group's standard setting. Each crystal was relaxed beforehand in r²SCAN+rVV10 in VASP. The learned potential PET-MAD ranked its faces and endings, and with D3 chose the arrangement, and but for magnetic metals and some other magnets set the film's thinning and inner displacements and each slab's far face, which DFT holds as they are. r²SCAN+rVV10 in our DFT code (PAW, 480 eV, dipole correction) relaxed up to 6 Å on each side of the interface, and the same atoms of each slab alone, for up to three pairs of endings. The values are those of the pair with the highest work of separation less the cost of its two cuts, which is the potential's less what the bare slabs gain in DFT. Band edges are those of the unstrained bulk crystals in HSE06, plus any spin–orbit shift from r²SCAN in VASP, lined up by the atoms' potentials in each slab's middle, and followed to the interface along any field there.", "check_against_measurements": {"summary": "The barriers were compared with published measurements on 249 pairs, whatever face was measured and with a pair's two barriers related by its measured gap, and were 0.45 eV off for electrons and 0.53 for holes (root mean square), with the largest misses on wide gaps. Their differences between two substrates under one metal beat predicting none, though for electrons only narrowly without the gaps of over 5 eV, but those between two metals on one substrate didn't: they were 0.44 eV off against 0.38, though 70% of those measured at 0.2 eV or more had the right sign. The works were compared with those of 62 pairs, mostly from liquid drops on ceramics or glass and then raised by 28% (the median by which the solid metals' calculated surface energies exceed their liquids' measured surface tensions), and were 0.76 J/m² too high on average, most of all on nitrides, SiC and diamond, and their differences were worse than predicting none (1.04 against 0.54 J/m²). The dipole is unchecked. Where two metals' barriers were calculated to differ by 0.65 eV or more, the measured difference was typically a third of that, so a ranking of metals is the calculation's, and may not hold in real contacts. The 25 electron barriers that were calculated at 0.6 eV or less, with 1.5 eV or more for holes, were 0.5 eV too low on average. About a fifth of the library was added after this comparison: most of its magnets, ordered alloys and semimetals, every crystal of over 24 atoms, and those with Pr, Nd or a noble gas. Eleven electron barriers with those metals, seven of them Cr's, were then 0.77 eV off, or 0.43 without Cr on BN, which was 2.2 eV too low. Three more were stopped unfinished.", "properties": {"electron barrier": {"bar": "missed, with an error in a change of substrate of 0.63 eV, against a bar of 0.40 and 1.31 for predicting no change", "least_change_taken_as_resolved": "0.65 eV"}, "hole barrier": {"bar": "missed, with an error in a change of substrate of 0.80 eV, against a bar of 0.40 and 1.71 for predicting no change", "least_change_taken_as_resolved": "0.8 eV"}}, "failed": {"a barrier's change between two metals on one substrate": "an error of 0.44 eV, against a bar of 0.40 and 0.38 for predicting no change", "work of separation": "an error in a change of 1.04 J/m², against a bar of 0.45 and 0.54 for predicting no change"}}, "known_limit": "Against measurements of liquid metals on crystals with a gap, this method's works of separation did worse than predicting no change. They are those of ideal, clean faces, and can be many times the measured ones, above all on diamond, SiC and nitrides. Our DFT code often warns that a k-mesh, which is shifted off Γ, lacks the crystal's symmetry. For 107 bulk crystals with that warning, the HSE06 gaps were within 0.1 eV of VASP's. Its effect on the slabs is untested.", "warnings": ["Nothing tests how far the two crystals would react in time, or whether this interface could be grown. Other faces, endings or oxygen contents can give very different values."], "caution": "Some of these results are doubtful; see the notes after them.", "substrate": {"formula": "CaO2", "space_group": "I4/mmm", "lattice_lengths_A": [3.273, 3.273, 6.634], "face": "(001)", "cells_in_the_ending": 1, "outer_planes_before_relaxing": "O, Ca at 0.8 Å, O at 1.5 Å", "on_the_relaxed_bare_face": "each element's outermost atom lies at a depth of 0.0 Å for O and 0.8 Å for Ca", "hse06_gap_eV": 5.11, "r2scan_rvv10_gap_without_spin_orbit_coupling_eV": 3.51, "spin_orbit_coupling_included": false, "bare_ionisation_energy_eV": 6.45, "bare_electron_affinity_eV": 1.34}, "film": {"formula": "VIr3", "space_group": "Pm-3m", "lattice_lengths_A": [3.8, 3.8, 3.8], "face": "(100)", "cells_in_the_ending": 1, "outer_planes_before_relaxing": "VIr, Ir₂ at 1.9 Å", "on_the_relaxed_bare_face": "each element's outermost atom lies at a depth of 0.0 Å for V and 0.1 Å for Ir", "note": "The lattice lengths are the unstrained crystal's, and the bare levels the strained film's.", "bare_work_function_eV": 5.28}, "fit": "4 cells of VIr₃(100) on 5 of CaO₂(001), with [001] along [120], in 53.6 Å² and 154 atoms; the film is strained by −3.7% and −3.7% in the plane and +2.6% along its normal", "values": {"electron_barrier_eV": 3.81, "hole_barrier_eV": 1.3, "work_of_separation_J_per_m2": 6.25, "shortest_distance_across_A": 1.71, "interface_dipole_eV": 0.13}, "standard_errors": {}, "definitions": {"electron_barrier_eV": "The substrate's conduction edge less the Fermi level.", "hole_barrier_eV": "The Fermi level less the substrate's valence edge.", "work_of_separation_J_per_m2": "The energy to part the interface into two relaxed slabs, with the film still strained.", "shortest_distance_across_A": "The shortest distance between an atom of the substrate and one of the film.", "interface_dipole_eV": "How far joining raises the film's levels against the substrate's, from where a common vacuum level puts them."}, "search": ["the learned potential PET-MAD, with D3's dispersion, relaxed 32 placings of 2 pairs of endings, and has a work of separation of 6.26 J/m² for this one", "CaO₂ ends, before relaxing and in one cell of its face, in O, Ca at 0.8 Å, O at 1.5 Å", "VIr₃ ends, before relaxing and in one cell of its face, in VIr, Ir₂ at 1.9 Å"], "other_endings": [], "bonding": "shortest distance across 1.71 Å (V–O, the film's atom first); contacts within 1.17 times their covalent radii and 0.7 Å of both atoms' shortest: V–O 18.7 per nm² at 1.71–2.13 Å, Ir–O 13.1 per nm² at 2.07–2.30 Å", "structure": {"cell_A": [[3.273, 6.546, 0.0], [-6.546, 3.273, 0.0], [0.0, 0.0, 48.0]], "symbols": "O Ca O O Ca O O Ca O O Ca O O Ca O O Ca O O Ca O O Ca O O Ca O O Ca O O Ca O O Ca O O Ca O O Ca O O Ca O O Ca O O Ca O O Ca O O Ca O O Ca O O Ca O O Ca O O Ca O O Ca O O Ca O O Ca O O Ca O O Ca O O Ca O O Ca O Ir Ir V Ir Ir Ir V Ir Ir Ir V Ir Ir Ir V Ir Ir Ir V Ir Ir Ir V Ir Ir Ir V Ir Ir Ir V Ir Ir Ir V Ir Ir Ir V Ir Ir Ir V Ir Ir Ir V Ir Ir Ir V Ir Ir Ir V Ir Ir Ir V Ir Ir Ir V Ir", "substrate_atoms": 90, "positions_from_the_learned_potential_A": [[-3.28, 3.26, 6.9], [-1.64, 4.9, 7.73], [-3.27, 3.27, 8.41], [-1.65, 4.91, 10.27], [-3.28, 3.27, 11.03], [-1.64, 4.91, 11.76], [-3.27, 3.27, 13.58], [-1.64, 4.91, 14.33], [-3.27, 3.27, 15.08], [-1.64, 4.91, 16.89], [-3.27, 3.27, 17.64], [-1.64, 4.91, 18.4], [-3.27, 3.27, 20.21], [-1.65, 4.88, 21.13], [-3.39, 3.31, 21.68], [-1.7, 4.91, 23.61], [-3.22, 3.14, 23.89], [-0.06, 4.49, 26.21], [-3.28, 6.54, 6.9], [-1.64, 8.18, 7.73], [-3.27, 6.54, 8.41], [-1.65, 8.19, 10.27], [-3.28, 6.55, 11.03], [-1.64, 8.18, 11.76], [-3.27, 6.55, 13.58], [-1.64, 8.18, 14.33], [-3.27, 6.55, 15.08], [-1.64, 8.18, 16.89], [-3.27, 6.55, 17.64], [-1.64, 8.18, 18.4], [-3.27, 6.55, 20.21], [-1.67, 8.16, 21.1], [-3.39, 6.42, 21.68], [-1.68, 8.2, 23.66], [-3.21, 6.61, 23.95], [-0.64, 7.14, 26.37], [-3.28, 9.81, 6.9], [-4.91, 4.9, 7.73], [-3.27, 9.81, 8.41], [-4.92, 4.91, 10.27], [3.26, 6.55, 11.03], [-4.91, 4.91, 11.76], [0.0, 0.0, 13.58], [-4.91, 4.91, 14.33], [0.0, 0.0, 15.08], [-4.91, 4.91, 16.89], [0.0, 0.0, 17.64], [-4.91, 4.91, 18.4], [0.0, 0.0, 20.21], [-4.93, 4.9, 20.66], [-6.5, 3.31, 21.7], [-4.83, 4.76, 24.82], [3.14, 6.46, 24.01], [-2.8, 3.51, 26.14], [-0.0, 3.26, 6.9], [1.63, 4.9, 7.73], [-0.0, 3.27, 8.41], [1.62, 4.91, 10.27], [-0.01, 3.27, 11.03], [1.64, 4.91, 11.76], [0.0, 3.27, 13.58], [1.64, 4.91, 14.33], [0.0, 3.27, 15.08], [1.64, 4.91, 16.89], [0.0, 3.27, 17.64], [1.64, 4.91, 18.4], [0.0, 3.27, 20.21], [1.61, 4.88, 21.17], [0.02, 3.14, 21.7], [1.6, 4.83, 23.6], [-0.1, 3.38, 24.06], [-3.61, 6.67, 26.37], [-0.0, 6.54, 6.9], [-1.64, 1.63, 7.73], [-0.0, 6.54, 8.41], [-1.65, 1.64, 10.27], [-0.01, 6.55, 11.03], [-1.64, 1.64, 11.76], [0.0, 6.55, 13.58], [-1.64, 1.64, 14.33], [0.0, 6.55, 15.08], [-1.64, 1.64, 16.89], [0.0, 6.55, 17.64], [-1.64, 1.64, 18.4], [0.0, 6.55, 20.21], [-1.65, 1.61, 21.09], [-0.04, 6.54, 21.69], [-1.6, 1.61, 23.7], [-0.05, 6.52, 23.99], [2.35, 6.23, 26.28], [-2.03, 1.72, 41.1], [2.07, 5.81, 41.1], [0.43, 6.62, 39.26], [-0.39, 0.9, 39.24], [-2.03, 1.72, 37.29], [2.06, 5.81, 37.29], [0.43, 6.63, 35.35], [-0.39, 0.9, 35.35], [-2.03, 1.72, 33.4], [2.06, 5.81, 33.4], [0.4, 6.66, 31.47], [-0.42, 0.84, 31.46], [-2.01, 1.74, 29.5], [2.05, 5.84, 29.42], [0.68, 6.19, 27.22], [-0.1, 1.2, 27.55], [-0.39, 4.99, 41.1], [0.43, 2.53, 41.1], [-1.21, 3.35, 39.26], [1.25, 4.17, 39.24], [-0.39, 4.99, 37.29], [0.43, 2.54, 37.29], [-1.21, 3.35, 35.35], [1.24, 4.17, 35.35], [-0.39, 4.99, 33.4], [0.43, 2.53, 33.4], [-1.22, 3.34, 31.38], [1.25, 4.24, 31.45], [-0.39, 4.96, 29.35], [0.46, 2.5, 29.7], [-1.36, 3.55, 27.36], [1.22, 3.68, 27.6], [-5.3, 3.35, 41.1], [-1.21, 7.44, 41.1], [-2.84, 8.26, 39.26], [-3.66, 2.54, 39.24], [-5.3, 3.35, 37.29], [-1.21, 7.44, 37.29], [-2.85, 8.26, 35.35], [-3.67, 2.54, 35.35], [-5.3, 3.35, 33.4], [-1.21, 7.44, 33.4], [-2.82, 8.24, 31.39], [-3.65, 2.58, 31.45], [-5.3, 3.32, 29.52], [-1.17, 7.43, 29.61], [-3.12, 8.45, 27.48], [-3.78, 2.38, 27.57], [-3.66, 6.63, 41.1], [-2.84, 4.17, 41.1], [-4.48, 4.99, 39.26], [-2.03, 5.81, 39.24], [-3.66, 6.63, 37.29], [-2.85, 4.17, 37.29], [-4.48, 4.99, 35.35], [-2.03, 5.81, 35.35], [-3.67, 6.62, 33.4], [-2.85, 4.17, 33.4], [-4.5, 5.01, 31.48], [-2.01, 5.74, 31.45], [-3.65, 6.63, 29.57], [-2.87, 4.18, 29.34], [-4.38, 4.74, 26.47], [-2.05, 6.04, 27.61]], "relaxed_positions_A": [[-3.28, 3.26, 6.9], [-1.64, 4.9, 7.73], [-3.27, 3.27, 8.41], [-1.65, 4.91, 10.27], [-3.28, 3.27, 11.03], [-1.64, 4.91, 11.76], [-3.27, 3.27, 13.58], [-1.64, 4.91, 14.33], [-3.27, 3.27, 15.08], [-1.64, 4.91, 16.89], [-3.27, 3.27, 17.64], [-1.64, 4.91, 18.4], [-3.27, 3.27, 20.21], [-1.64, 4.89, 21.13], [-3.37, 3.31, 21.68], [-1.68, 4.9, 23.59], [-3.2, 3.14, 23.9], [-0.07, 4.58, 26.21], [-3.28, 6.54, 6.9], [-1.64, 8.18, 7.73], [-3.27, 6.54, 8.41], [-1.65, 8.19, 10.27], [-3.28, 6.55, 11.03], [-1.64, 8.18, 11.76], [-3.27, 6.55, 13.58], [-1.64, 8.18, 14.33], [-3.27, 6.55, 15.08], [-1.64, 8.18, 16.89], [-3.27, 6.55, 17.64], [-1.64, 8.18, 18.4], [-3.27, 6.55, 20.21], [-1.66, 8.16, 21.1], [-3.38, 6.42, 21.68], [-1.66, 8.2, 23.63], [-3.2, 6.6, 23.92], [-0.53, 7.21, 26.34], [-3.28, 9.81, 6.9], [-4.91, 4.9, 7.73], [-3.27, 9.81, 8.41], [-4.92, 4.91, 10.27], [3.26, 6.55, 11.03], [-4.91, 4.91, 11.76], [0.0, 0.0, 13.58], [-4.91, 4.91, 14.33], [0.0, 0.0, 15.08], [-4.91, 4.91, 16.89], [0.0, 0.0, 17.64], [-4.91, 4.91, 18.4], [0.0, 0.0, 20.21], [-4.92, 4.9, 20.63], [-6.48, 3.32, 21.69], [-4.82, 4.77, 24.86], [3.16, 6.45, 23.99], [-2.74, 3.58, 26.17], [-0.0, 3.26, 6.9], [1.63, 4.9, 7.73], [-0.0, 3.27, 8.41], [1.62, 4.91, 10.27], [-0.01, 3.27, 11.03], [1.64, 4.91, 11.76], [0.0, 3.27, 13.58], [1.64, 4.91, 14.33], [0.0, 3.27, 15.08], [1.64, 4.91, 16.89], [0.0, 3.27, 17.64], [1.64, 4.91, 18.4], [0.0, 3.27, 20.21], [1.62, 4.89, 21.15], [0.05, 3.15, 21.7], [1.62, 4.84, 23.58], [-0.08, 3.38, 24.04], [-3.53, 6.75, 26.32], [-0.0, 6.54, 6.9], [-1.64, 1.63, 7.73], [-0.0, 6.54, 8.41], [-1.65, 1.64, 10.27], [-0.01, 6.55, 11.03], [-1.64, 1.64, 11.76], [0.0, 6.55, 13.58], [-1.64, 1.64, 14.33], [0.0, 6.55, 15.08], [-1.64, 1.64, 16.89], [0.0, 6.55, 17.64], [-1.64, 1.64, 18.4], [0.0, 6.55, 20.21], [-1.64, 1.62, 21.09], [-0.01, 6.55, 21.69], [-1.58, 1.61, 23.7], [-0.03, 6.52, 23.97], [2.32, 6.14, 26.24], [-2.04, 1.74, 41.1], [2.05, 5.83, 41.1], [0.41, 6.64, 39.27], [-0.41, 0.92, 39.25], [-2.05, 1.74, 37.29], [2.05, 5.83, 37.29], [0.41, 6.65, 35.36], [-0.41, 0.92, 35.36], [-2.05, 1.74, 33.41], [2.05, 5.83, 33.41], [0.37, 6.67, 31.48], [-0.43, 0.89, 31.47], [-2.04, 1.75, 29.5], [2.05, 5.86, 29.46], [0.69, 6.2, 27.21], [-0.25, 1.09, 27.6], [-0.41, 5.01, 41.1], [0.41, 2.55, 41.1], [-1.23, 3.37, 39.27], [1.23, 4.19, 39.25], [-0.41, 5.01, 37.29], [0.41, 2.56, 37.29], [-1.23, 3.37, 35.36], [1.23, 4.19, 35.36], [-0.41, 5.01, 33.41], [0.41, 2.55, 33.41], [-1.24, 3.36, 31.36], [1.24, 4.26, 31.44], [-0.36, 5.0, 29.33], [0.42, 2.52, 29.67], [-1.34, 3.54, 27.4], [1.18, 3.56, 27.51], [-5.32, 3.37, 41.1], [-1.22, 7.46, 41.1], [-2.86, 8.28, 39.27], [-3.68, 2.56, 39.25], [-5.32, 3.37, 37.29], [-1.23, 7.47, 37.29], [-2.86, 8.28, 35.36], [-3.68, 2.56, 35.36], [-5.32, 3.37, 33.41], [-1.23, 7.46, 33.41], [-2.84, 8.28, 31.36], [-3.66, 2.57, 31.44], [-5.31, 3.34, 29.51], [-1.22, 7.44, 29.57], [-3.15, 8.39, 27.48], [-3.8, 2.45, 27.56], [-3.68, 6.65, 41.1], [-2.86, 4.19, 41.1], [-4.5, 5.01, 39.27], [-2.04, 5.83, 39.25], [-3.68, 6.65, 37.29], [-2.86, 4.19, 37.29], [-4.5, 5.01, 35.36], [-2.05, 5.83, 35.36], [-3.68, 6.65, 33.41], [-2.86, 4.19, 33.41], [-4.52, 5.01, 31.47], [-2.05, 5.78, 31.44], [-3.68, 6.66, 29.52], [-2.87, 4.2, 29.38], [-4.34, 4.79, 26.5], [-2.04, 6.0, 27.58]], "largest_force_eV_per_A": 0.075}, "notes_on_the_results": {"warnings": ["The joined cell has rearranged, moving an atom of O in CaO₂ by 2.8 Å, and another search could end elsewhere.", "The crystals have begun to react or mix, and the values include that. These atoms have lost at least half of their shortest bonds to their own crystal, and are bonded to the other: 6 O of CaO₂ (from O to V)."]}, "run_times": ["structure search with the learned potential PET-MAD and D3 (154 atoms): 435 s on 16 vCPUs (AMD EPYC).", "r²SCAN+rVV10 potentials and edges of a bulk crystal in our DFT code (3 atoms): 4 s on 16 vCPUs (AMD EPYC).", "HSE06 band edges of a bulk crystal in our DFT code (3 atoms): 6 s on 16 vCPUs (AMD EPYC).", "r²SCAN+rVV10 relaxation of a slab in our DFT code, 3 runs (64 to 154 atoms): 59 to 1,307 s each on 16 vCPUs (Intel Xeon).", "r²SCAN+rVV10 single point of a slab in our DFT code, 3 runs (64 to 154 atoms): 63 to 637 s each on 16 vCPUs (Intel Xeon)."]}